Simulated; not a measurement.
{"title": "Ordered monolayers of R–COOH (R = octyl) on bare Pt(111)", "method": "Plane-wave PAW DFT in VASP 6.6.1, at 0 K with no vibrations. rev-vdW-DF2 relaxed the structures, and r²SCAN+rVV10, optB88-vdW and BEEF-vdW are single points on those. The three vdW-DFs use VASP's recommended PAW datasets at 500 eV, and r²SCAN+rVV10 harder ones at 600 eV. The single points have real-space projectors, a dipole correction and on a metal a finer mesh of k-points than the relaxations. Smearing is Gaussian, of 0.15 eV on a metal and otherwise 0.03, and energies are extrapolated to none. At each density, rigid molecules with extended chains were packed from random starts, the learned potential PET-MAD-S with D3 relaxed and varied the best of those, and DFT relaxed the lowest few. The free molecule is the lowest of up to four conformers, with its chain extended.", "known_errors": "This kind of calculation missed our marks against measured monolayers, each of which was compared at its measured density, or else at the one with the lowest energy per molecule. For 33 layers the change of work function was off by 0.5 to 0.6 eV (69 to 87%, by the functional), mostly too negative, which is about as poor as guessing one value. Only 8 of those were measured from a clean face, and there rev-vdW-DF2 was off by 0.4 eV (56%). The tilts of 22 were off by 23° (109%), mostly too large. The thicknesses of 13 were off by 18%, and the densities of 18 by 19%, both mostly too small. The energies are unchecked. A second, harder search of 55 random layers found a packing over 0.1 eV lower for 3 of them, by up to 0.3 eV (16%). It moved their changes of work function, which depend strongly on the packing, by about 0.14 eV (12%) on average, and by up to 1.6 eV. Finer k-points moved 16 layers' energies by at most 0.02 eV (0.3% on average). The layer is a perfect crystal with at most three molecules in its cell, on a flat face. So small a cell can space the heads unevenly, which overstates a layer's crowding. A real layer has disordered chains, domains and pinholes, and may rebuild the face, as thiolates do on Cu, Ag and Au by binding adatoms. The search started from the stated form of the head, with acidic protons free to move, so another form may be lower. No barrier to forming the layer, or to its falling apart, was calculated. The energies leave out the entropy that a gas loses on binding, and any solvent, so they don't by themselves say which density forms. ", "face": {"name": "bare Pt(111)", "made": "The slab was cut from the bulk crystal, with 4 atomic layers. The lowest 2 are held at the bulk's places. It keeps the lattice constants of r²SCAN+rVV10, and was relaxed again in each layer's own cell."}, "molecule": {"formula": "C₉H₁₈O₂", "smiles": "OC(=O)CCCCCCCC", "R": "octyl"}, "equation": "R–COOH → RCOO* + ½ H₂", "notation": "* marks what is on the face, and a negative energy is downhill from the clean face and the gas. A tilt is from the face's normal, and the thickness runs from the clean face's highest atom to each molecule's highest, both other than H, and is averaged over the cell's molecules. The change of work function is that of the vacuum level over the face, against that under the slab.", "layers": [{"molecules_per_nm²": 5.0, "area_per_molecule_Å²": 20.0, "molecules_in_the_cell": 1, "k_points": "10×10", "energy_of_the_equation_per_molecule_eV": {"rev-vdW-DF2": -0.83, "r²SCAN+rVV10": -1.0, "optB88-vdW": -1.17, "BEEF-vdW": -0.33}, "energy_per_area_in_rev-vdW-DF2_eV_per_nm²": -4.2, "change_of_work_function_eV": {"rev-vdW-DF2": -2.22, "r²SCAN+rVV10": -2.21, "optB88-vdW": -2.14, "BEEF-vdW": -2.02}, "work_function_of_the_clean_slab_eV": {"rev-vdW-DF2": 5.99, "r²SCAN+rVV10": 5.84, "optB88-vdW": 5.99, "BEEF-vdW": 5.92}, "tilt_of_each_tail_degrees": [33], "thickness_Å": 11.5, "gauche_bonds_within_the_cell's_tails": 0, "each_molecule's_bonds_to_the_face_Å": ["O–Pt 2.11, O–Pt 2.13"], "packings_relaxed_with_the_potential": 58, "DFT's_other_packings_above_it_eV_per_molecule": [0.03, 0.15]}, {"molecules_per_nm²": 4.28, "area_per_molecule_Å²": 23.4, "molecules_in_the_cell": 2, "k_points": "4×9", "energy_of_the_equation_per_molecule_eV": {"rev-vdW-DF2": -0.84, "r²SCAN+rVV10": -0.97, "optB88-vdW": -1.14, "BEEF-vdW": -0.45}, "energy_per_area_in_rev-vdW-DF2_eV_per_nm²": -3.6, "change_of_work_function_eV": {"rev-vdW-DF2": -2.08, "r²SCAN+rVV10": -2.07, "optB88-vdW": -2.01, "BEEF-vdW": -1.88}, "work_function_of_the_clean_slab_eV": {"rev-vdW-DF2": 5.99, "r²SCAN+rVV10": 5.84, "optB88-vdW": 5.99, "BEEF-vdW": 5.92}, "tilt_of_each_tail_degrees": [36, 41], "thickness_Å": 10.9, "gauche_bonds_within_the_cell's_tails": 0, "each_molecule's_bonds_to_the_face_Å": ["O–Pt 2.11, O–Pt 2.13", "O–Pt 2.09, O–Pt 2.14"], "packings_relaxed_with_the_potential": 80, "DFT's_other_packings_above_it_eV_per_molecule": [0.0, 0.04]}, {"molecules_per_nm²": 3.75, "area_per_molecule_Å²": 26.7, "molecules_in_the_cell": 1, "k_points": "8×9", "energy_of_the_equation_per_molecule_eV": {"rev-vdW-DF2": -0.81, "r²SCAN+rVV10": -0.95, "optB88-vdW": -1.11, "BEEF-vdW": -0.38}, "energy_per_area_in_rev-vdW-DF2_eV_per_nm²": -3.0, "change_of_work_function_eV": {"rev-vdW-DF2": -1.84, "r²SCAN+rVV10": -1.83, "optB88-vdW": -1.78, "BEEF-vdW": -1.66}, "work_function_of_the_clean_slab_eV": {"rev-vdW-DF2": 5.99, "r²SCAN+rVV10": 5.85, "optB88-vdW": 6.0, "BEEF-vdW": 5.92}, "tilt_of_each_tail_degrees": [50], "thickness_Å": 9.4, "gauche_bonds_within_the_cell's_tails": 0, "each_molecule's_bonds_to_the_face_Å": ["O–Pt 2.11, O–Pt 2.14"], "packings_relaxed_with_the_potential": 74, "DFT's_other_packings_above_it_eV_per_molecule": [0.02, 0.04]}], "between_the_densities": {"molecules_per_nm²_with_the_lowest_energy_per_molecule": {"rev-vdW-DF2": 4.28, "r²SCAN+rVV10": 5.0, "optB88-vdW": 5.0, "BEEF-vdW": 4.28}, "one_density_is_within_0.05_eV_of_the_lowest_in_every_method": true, "energy_of_each_added_molecule_eV": {"from 3.75 to 4.28 per nm²": {"rev-vdW-DF2": -1.0, "r²SCAN+rVV10": -1.1, "optB88-vdW": -1.3, "BEEF-vdW": -0.9}, "from 4.28 to 5.00 per nm²": {"rev-vdW-DF2": -0.8, "r²SCAN+rVV10": -1.2, "optB88-vdW": -1.3, "BEEF-vdW": 0.4}}, "note": "An added molecule's energy is a small difference between two layers, which magnifies their errors several times."}, "structure_of_one_layer": {"molecules_per_nm²": 5.0, "cell_Å": [[-4.163, 2.404, 0.0], [0.0, -4.807, 0.0], [0.0, 0.0, 36.0]], "atoms_Å": ["Pt -1.39 -0.80 1.00 held", "Pt 0.00 -1.60 3.27 held", "Pt -2.79 -0.02 5.57", "Pt -1.42 -0.78 7.87", "Pt -2.78 1.60 1.00 held", "Pt -1.39 0.80 3.27 held", "Pt -4.18 2.42 5.52", "Pt -2.81 -3.19 7.77", "Pt 0.00 -3.21 1.00 held", "Pt -2.78 -1.60 3.27 held", "Pt -1.38 -2.39 5.56", "Pt -4.20 -0.79 7.89", "O -5.41 1.78 9.97", "C -4.77 2.72 10.54", "O -4.28 3.77 10.00", "C -4.50 2.54 12.02", "C -5.51 1.66 12.75", "C -5.08 1.34 14.18", "C -6.06 0.44 14.93", "C -5.58 0.08 16.34", "C -6.54 -0.81 17.11", "C -6.04 -1.17 18.51", "C -7.01 -2.04 19.30", "H -3.50 2.08 12.07", "H -4.41 3.53 12.48", "H -6.50 2.16 12.75", "H -5.65 0.73 12.17", "H -4.93 2.28 14.75", "H -4.09 0.84 14.15", "H -6.23 -0.48 14.35", "H -7.04 0.94 14.99", "H -4.59 -0.42 16.27", "H -5.40 1.01 16.91", "H -7.52 -0.31 17.19", "H -6.73 -1.74 16.53", "H -5.07 -1.69 18.42", "H -5.83 -0.24 19.07", "H -7.22 -2.99 18.77", "H -7.97 -1.52 19.45", "H -6.61 -2.30 20.29"]}, "run_times": ["rev-vdW-DF2 relaxation of a molecule in VASP, with the learned potential PET-MAD-S choosing the steps, 2 runs (29 atoms): 282 to 550 s each on 32 vCPUs (AMD EPYC, Intel Xeon).", "single points of a molecule in VASP, in rev-vdW-DF2, optB88-vdW, BEEF-vdW (29 atoms): 417 s on 32 vCPUs (AMD EPYC).", "single points of a molecule in VASP, in r²SCAN+rVV10 (29 atoms): 352 s on 32 vCPUs (AMD EPYC).", "rev-vdW-DF2 relaxation of a molecule in VASP, with the learned potential PET-MAD-S choosing the steps (2 atoms): 160 s on 8 vCPUs (AMD EPYC).", "single points of a molecule in VASP, in rev-vdW-DF2, optB88-vdW, BEEF-vdW (2 atoms): 206 s on 8 vCPUs (AMD EPYC).", "single points of a molecule in VASP, in r²SCAN+rVV10 (2 atoms): 183 s on 8 vCPUs (AMD EPYC).", "search over packings with the learned potential PET-MAD-S and D3, 2 runs (40 to 44 atoms): 172 to 201 s each on 16 vCPUs (AMD EPYC).", "rev-vdW-DF2 relaxation in VASP, with the learned potential PET-MAD-S choosing the steps, 14 runs (12 to 44 atoms): 344 to 3,145 s each on 16 vCPUs (AMD EPYC, Intel Xeon).", "single points in VASP, in rev-vdW-DF2, optB88-vdW, BEEF-vdW, 8 runs (12 to 44 atoms): 1,385 to 5,466 s each on 16 vCPUs (AMD EPYC, Intel Xeon).", "single points in VASP, in r²SCAN+rVV10, 6 runs (12 to 84 atoms): 1,723 to 5,513 s each on 32 vCPUs (AMD EPYC).", "single points in VASP, in rev-vdW-DF2, with spin, 2 runs (40 to 44 atoms): 886 to 1,074 s each on 16 vCPUs (AMD EPYC).", "search over packings with the learned potential PET-MAD-S and D3 (84 atoms): 423 s on 32 vCPUs (AMD EPYC).", "rev-vdW-DF2 relaxation in VASP, with the learned potential PET-MAD-S choosing the steps, 3 runs (84 atoms): 2,843 to 3,399 s each on 32 vCPUs (AMD EPYC, Intel Xeon).", "single points in VASP, in rev-vdW-DF2, optB88-vdW, BEEF-vdW, 2 runs (84 atoms): 2,386 to 3,141 s each on 32 vCPUs (AMD EPYC).", "single points in VASP, in rev-vdW-DF2, with spin (84 atoms): 1,421 s on 32 vCPUs (AMD EPYC)."]}